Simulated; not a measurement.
{"formula": "RbSnH3", "space_group": "Pnma", "property": "effective masses", "method": {"name": "r²SCAN without spin–orbit coupling or phonons, as the bare bands' conductivity masses, averaged over each edge's carriers at 300 K", "program": "The DFT code and BoltzTraP2 26.3.1", "known_error": "In our tests against HSE06 with spin–orbit coupling, r²SCAN's mean masses were 8% off for the electrons of 12 semiconductors and 13% off for the holes of nine, which were mostly too light."}, "notes": ["A carrier's mass is the harmonic mean over directions.", "The distance to the next band is the least at one k-point, among the states within 0.1 eV of the edge.", "The remaining notes are on the crystal's structure and ground state.", "The gap in r²SCAN is typically 20 to 30% too narrow, by our tests."], "structure": {"cell": {"a": 9.545, "b": 5.834, "c": 7.554}, "sites": [["Rb", "4c", 0.1819, 0.25, 0.1441], ["Sn", "4c", 0.0497, 0.25, 0.6451], ["H", "4c", 0.3662, 0.25, 0.8019], ["H", "8d", 0.0824, 0.0291, 0.8077]], "relaxed_in": "r²SCAN", "starting_structure": "a guess, made by putting other elements into a known structure and scaling its cell"}, "values": {"electron_mass_mₑ": 0.81, "electron_masses_by_direction_mₑ": {"along c": 0.65, "along b": 0.75, "along a": 1.2}, "electron_density_of_states_mass_mₑ": 0.8, "effective_density_of_conduction_states_at_300_K_per_cm3": 1.8e+19, "conduction_bottom_at": "Γ", "distance_to_the_next_conduction_band_eV": 0.13, "hole_mass_mₑ": 2.0, "hole_masses_by_direction_mₑ": {"along c": 0.96, "along b": 2.6, "along a": 12}, "hole_density_of_states_mass_mₑ": 4.7, "effective_density_of_valence_states_at_300_K_per_cm3": 2.5e+20, "valence_top_at": "Γ", "distance_to_the_next_valence_band_eV": 0.0}, "ground_state": {"method": "r²SCAN", "program": "dft", "energy_above_hull_meV_per_atom": 23, "magnetic_order": "none"}, "run_times": {"this_property": ["r²SCAN single point with band energies, 6 runs (20 atoms, 24 k-points): from 6 s (bands at 80 k-points) to 22 s (bands at 253 k-points) on 16 vCPUs, summing to 69 s.", "r²SCAN single point with band energies (20 atoms, 24 k-points, bands at 1 k-point): 13 s on 4 vCPUs (Intel Xeon).", "BoltzTraP2, band interpolation and Boltzmann transport (20 atoms, 6 bands, 502 irreducible k-points): 8 s on 4 vCPUs (AMD EPYC).", "Together these used 20 vCPU-minutes."]}}